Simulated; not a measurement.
{"formula": "Nb4WGe3", "space_group": "I4/mcm", "property": "plasma frequency and Fermi velocity", "method": {"name": "r²SCAN", "program": "The DFT code and BoltzTraP2 26.3.1", "known_error": "In our tests on 28 metals, its plasma frequencies missed the measured ones by 13% in the median and were mostly too high, most of all in the magnets Fe and FeSn, at 1.7 and 2.6 times the measured."}, "notes": ["BoltzTraP2 interpolated the bands from 560 irreducible k-points. The sums over the Fermi surface are at 300 K, without spin–orbit coupling. The plasma frequency is Drude's, unscreened. All electrons are taken to have one mean free path λ, which isn't calculated. Correlations that make electrons heavier are left out."], "structure": {"cell": {"a": 10.103, "c": 5.116}, "sites": [["Nb", "16k", 0.0765, 0.2248, 0], ["W", "4b", 0, 0.5, 0.25], ["Ge", "4a", 0, 0, 0.25], ["Ge", "8h", 0.1643, 0.6643, 0]], "relaxed_in": "r²SCAN", "starting_structure": "a guess, made by putting other elements into another crystal's structure, and relaxing or resizing it with learned potentials"}, "values": {"plasma_frequency_eV": 3.16, "rms_fermi_velocity_1e5_m_per_s": 3.2, "resistivity_times_mean_free_path_1e-16_ohm_m2": 17.4, "lowest_plasma_frequency_eV": 2.89, "highest_plasma_frequency_eV": 3.63, "resistivity_times_mean_free_path_along_best_axis_1e-16_ohm_m2": 12.9, "resistivity_times_mean_free_path_along_worst_axis_1e-16_ohm_m2": 21.0}, "ground_state": {"method": "r²SCAN", "program": "dft", "energy_above_hull_meV_per_atom": 3, "magnetic_order": "none"}, "notes_on_the_results": {"notes": ["The plasma frequency is 2.89 eV in the ab plane and 3.63 along c, with a root mean square of 3.16. On their own k-mesh, these sums have 0.61 states per eV and atom at the Fermi level.", "The resistivity times λ is 21.0 × 10⁻¹⁶ Ω m² in the ab plane and 12.9 along c, with a harmonic mean of 17.4."]}, "run_times": {"this_property": ["r²SCAN single point with band energies, 7 runs (16 atoms, 160 k-points): from 11 s (bands at 42 k-points) to 59 s (bands at 560 k-points) on 16 vCPUs, summing to 3.2 min.", "BoltzTraP2, band interpolation and Boltzmann transport, 4 runs (16 atoms): from 2 s (7 bands, 42 irreducible k-points) to 7 s (8 bands, 560 irreducible k-points) on 4 vCPUs, summing to 15 s.", "Together these used 53 vCPU-minutes."]}}